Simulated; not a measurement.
{"formula": "Sr4Sb2O9", "space_group": "P2_1/c", "property": "Bader charges", "method": {"name": "r²SCAN, with Bader's analysis of the density", "program": "our DFT code", "known_error": "In our tests on over 100 crystals, our DFT code's and VASP's mean charges of an element differed by 0.01 e in the median, and by about 0.3 e at most, in perchlorates, where our DFT code's match a calculation with all the electrons."}, "notes": ["Sites are numbered by element in the order of the structure's list, and are given only where an element's atoms differ by 0.05 e or more.", "A Bader charge is not an oxidation state: in a salt it's usually smaller, and in an alloy it also counts how the atoms share the space.", "Our own script averages the atoms' charges, and gives any maximum of the density on a bond between two like atoms of a non-metal or metalloid to those atoms.", "The values leave out spin–orbit coupling.", "The remaining notes are on the crystal's structure and ground state.", "The gap in r²SCAN is typically 20 to 30% too narrow, by our tests."], "structure": {"cell": {"a": 8.27, "b": 5.916, "c": 19.408, "beta": 114.97}, "sites": [["Sr", "4e", 0.0737, 0.0323, 0.832], ["Sr", "4e", 0.247, 0.5454, 0.9901], ["Sr", "4e", 0.3409, 0.0031, 0.3334], ["Sr", "4e", 0.4229, 0.0445, 0.1674], ["Sb", "2a", 0, 0, 0], ["Sb", "2b", 0.5, 0, 0], ["Sb", "4e", 0.169, 0.5084, 0.1606], ["O", "4e", 0.0216, 0.7244, 0.0657], ["O", "4e", 0.0416, 0.0213, 0.3195], ["O", "4e", 0.042, 0.2057, 0.0897], ["O", "4e", 0.2643, 0.5191, 0.5253], ["O", "4e", 0.272, 0.722, 0.7206], ["O", "4e", 0.2914, 0.1932, 0.7467], ["O", "4e", 0.3478, 0.0352, 0.624], ["O", "4e", 0.366, 0.6572, 0.4042], ["O", "4e", 0.4217, 0.2167, 0.4474]], "relaxed_in": "r²SCAN", "starting_structure": "a guess, made by putting other elements into another crystal's structure, and relaxing or resizing it with learned potentials"}, "values": {"mean_charges_e": {"Sr": 1.62, "Sb": 2.99, "O": -1.38}, "charges_of_unlike_sites_e": {"Sr1": 1.64, "Sr2": 1.63, "Sr3": 1.58, "Sr4": 1.63, "O1": -1.36, "O2": -1.38, "O3": -1.36, "O4": -1.37, "O5": -1.42, "O6": -1.42, "O7": -1.37, "O8": -1.39, "O9": -1.38}, "mean_basin_volumes_Å3": {"Sr": 16.3, "Sb": 9.3, "O": 14.6}}, "ground_state": {"method": "r²SCAN", "program": "our DFT code", "energy_above_hull_meV_per_atom": 11, "magnetic_order": "none"}, "run_times": {"this_property": ["Our DFT code, r²SCAN single point with Bader charges (60 atoms, 60 k-points): 64 s on 16 vCPUs (Intel Xeon)."]}}